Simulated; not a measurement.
{"property": "nucleation of a metal on a surface: a small cluster, flat against heaped", "metal": "Sn", "atoms": 4, "substrate": "Cu(100)", "series": ["Sn clusters on Cu(100), by the number of atoms", "Clusters of 4 atoms on Cu(100), by the metal", "Clusters of 4 Sn atoms, by the substrate"], "slab": "The slab was cut from the bulk crystal, and its lowest 32 atoms are held. Its cell has 80 atoms.", "method": "Plane-wave PAW DFT, with a dipole correction, a 3×3 k-mesh and 0.15 eV of Gaussian smearing, from which the energies are extrapolated to none. r²SCAN+rVV10 (cutoff 450 eV) chose the structures. RPBE (420 eV) and PBEsol (420 eV) relaxed those again wherever they give a value, with no wider search. Each of these has its own lattice constant. In the DFT code each final energy had a search for lower electronic states with collinear spins, which doesn't try every magnetic order. There is no spin–orbit, zero-point or thermal term, and no vibrations were calculated. The free atom is in each method's lowest state, which needn't be the real atom's.", "search": "The learned potentials PET-MAD-S v1.6.0 and PET-OMat-S v1.0.0 (with D3) relaxed 200 random, grown and altered starts, and any that split or came within 4.3 Å of its periodic image was dropped. r²SCAN+rVV10 at 450 eV on a 2×2 k-mesh shifted off Γ began to relax 12 of their low structures, and went on with 3, of which 2 had the full settings. A potential also chose some of the relaxations' steps, but every structure here ends on DFT's own forces (at most 0.06 eV/Å, or 0.08 in the other relaxed methods).", "definitions": "A cluster is heaped if an atom sits on top of others, or stands over 1.2 Å above one and clearly further from the slab, so an upright one counts. Any other is called flat, and can be tilted, puckered or even three-dimensional. Either may be a saddle. One under which a bond of the slab has parted counts apart, as reacted. Reactions, alloying and defects weren't searched for. But for their difference, the energies are of the lower of flat and heaped, and a positive binding is a gain.", "known_errors": "This method missed our own marks against measurements. In r²SCAN+rVV10, dimers' binding on metals had a median error of 47% (0.09 eV; always guessing the measured median gives 34%), too strong in 6 of 14, with the right sign in 10 of 11 changes over 0.1 eV. Lone atoms' binding, nearly all on metals, had a median error of 26% (0.53 eV; always guessing the measured median gives 15%), too strong in 21 of 26, with the right sign in 48 of 62 changes over 0.1 eV. Whether the flat cluster of six is the lower gave the observed wetting in 50 of 59 pairs, and wrongly said 'wets' in 9 and 'does not wet' in 0, while guessing that metals alone are wetted gets 50. No nitride, silica or passivated face was among these. A search of twice the effort from another seed, on 25 random pairs of this sort, ended over 0.1 eV lower for 8 of 129 structures and as much higher for 1 (by at most 1.2 eV, or 11% of that one's binding against free atoms). It found 6 forms that the first hadn't, and missed 3. With a denser mesh (and a metal one layer thicker) or a wider sheet, the binding per atom of 12 clusters of four against free atoms moved by at most 0.09 eV (2%). Heaped less flat moved by at most 0.11 eV (10% of its mean size), but for one case whose new search missed the lowest heap, by 2.0 eV.", "doubts": ["Some of these results are doubtful; see the notes after them."], "energies_eV": {"heaped less flat, for the whole cluster (positive if flat is lower)": {"r²SCAN+rVV10": 1.12, "RPBE": 0.81, "PBEsol": 1.08}, "binding per atom, against lone adatoms": {"r²SCAN+rVV10": 0.16, "RPBE": 0.15, "PBEsol": 0.17}, "binding of the last atom, against a lone adatom": {"r²SCAN+rVV10": 0.27, "RPBE": 0.26, "PBEsol": 0.3}, "binding per atom, against free atoms": {"r²SCAN+rVV10": 4.18, "RPBE": 3.32, "PBEsol": 4.3}, "binding against two clusters, of 2 and 2 atoms": {"r²SCAN+rVV10": 0.37, "RPBE": 0.35, "PBEsol": 0.4}}, "agreement_on_the_sign": {"heaped less flat, for the whole cluster (positive if flat is lower)": "all 3 methods agree", "binding per atom, against lone adatoms": "all 3 methods agree"}, "structures_in_r²SCAN+rVV10": {"surface_cell_ang": [[10.07, 0.0], [0.0, 10.07]], "flat": {"shape": "planar", "raised_atoms": 0, "distances_between_neighbours_ang": [3.01, 3.01, 3.02, 3.02], "each_atom's_nearest_in_the_slab_ang": ["Cu 2.55, Cu 2.74, Cu 2.74, Cu 2.90", "Cu 2.55, Cu 2.74, Cu 2.74, Cu 2.90", "Cu 2.55, Cu 2.74, Cu 2.74, Cu 2.90", "Cu 2.55, Cu 2.74, Cu 2.74, Cu 2.90"], "heights_over_the_clean_slab's_highest_atom_but_H_ang": [2.06, 2.06, 2.06, 2.06], "largest_move_of_a_slab_atom_but_H_ang": 0.09, "bader_charge_e": 0.68, "atoms'_Hirshfeld_moments_muB": [0.0, 0.0, 0.0, 0.0], "moment_of_the_cell_muB": 0.0, "work_function_eV": 4.58, "binding_within_the_cluster_lifted_off_and_frozen_eV": 7.51, "binding_of_that_frozen_cluster_to_the_slab_eV": 9.22, "distance_to_its_periodic_image_ang": 7.1, "atoms_from_its_middle_ang": ["Sn 1.51 -1.51 0.00", "Sn 1.51 1.51 0.00", "Sn -1.51 -1.51 0.00", "Sn -1.51 1.51 0.00"], "nearest_slab_atoms_ang": ["Cu -2.57 2.57 -2.06", "Cu 2.57 2.57 -2.06", "Cu 2.57 -2.57 -2.06", "Cu -2.57 -2.57 -2.06", "Cu 0.00 2.58 -2.02", "Cu 2.58 0.00 -2.02", "Cu 0.00 -2.58 -2.02", "Cu -2.58 0.00 -2.02", "Cu 0.00 0.00 -1.97"]}, "heaped": {"shape": "three-dimensional", "raised_atoms": 1, "distances_between_neighbours_ang": [2.91, 2.92, 2.92, 3.14, 3.14], "each_atom's_nearest_in_the_slab_ang": ["Cu 2.57, Cu 2.58, Cu 2.71, Cu 2.75", "Cu 2.48, Cu 2.70, Cu 2.70", "Cu 4.08", "Cu 2.57, Cu 2.58, Cu 2.71, Cu 2.75"], "heights_over_the_clean_slab's_highest_atom_but_H_ang": [1.97, 2.04, 4.13, 1.97], "largest_move_of_a_slab_atom_but_H_ang": 0.11, "bader_charge_e": 0.5, "atoms'_Hirshfeld_moments_muB": [0.0, 0.0, 0.0, 0.0], "moment_of_the_cell_muB": 0.0, "work_function_eV": 4.32, "binding_within_the_cluster_lifted_off_and_frozen_eV": 8.07, "binding_of_that_frozen_cluster_to_the_slab_eV": 7.54, "distance_to_its_periodic_image_ang": 7.0, "atoms_from_its_middle_ang": ["Sn -0.84 1.87 -0.56", "Sn -1.24 -1.24 -0.48", "Sn 0.20 0.20 1.60", "Sn 1.87 -0.83 -0.56"], "nearest_slab_atoms_ang": ["Cu -2.21 -2.21 -2.55", "Cu 2.93 -2.16 -2.50", "Cu -2.16 2.93 -2.50", "Cu 2.96 0.42 -2.53", "Cu 0.42 2.96 -2.53", "Cu 0.38 -2.19 -2.43", "Cu -2.19 0.38 -2.43", "Cu 0.39 0.40 -2.47"]}}, "lone_adatom": {"binding_against_the_free_atom_eV": {"r²SCAN+rVV10": 4.02, "RPBE": 3.16, "PBEsol": 4.13}, "in_r²SCAN+rVV10": {"each_atom's_nearest_in_the_slab_ang": ["Cu 2.59, Cu 2.59, Cu 2.59, Cu 2.59"], "heights_over_the_clean_slab's_highest_atom_but_H_ang": [1.86], "largest_move_of_a_slab_atom_but_H_ang": 0.06, "bader_charge_e": 0.27, "atoms'_Hirshfeld_moments_muB": [0.0], "moment_of_the_cell_muB": 0.0, "work_function_eV": 4.57}}, "free_atom's_unpaired_electrons": {"r²SCAN+rVV10": 2.0, "RPBE": 2.0, "PBEsol": 2.0}, "clean_slab_in_r²SCAN+rVV10": {"work_function_eV": 4.6}, "other_runs": "Those of the lone adatom, the clean slab and the other references are in this pair's record of two atoms, and each smaller cluster's in its own.", "notes_on_the_results": {"doubts": ["The program questioned the state or energy of the free atom in PBEsol (fractionally_occupied_shell)."]}, "run_times": ["search for a cluster's structures on the learned potential PET-MAD-S v1.6.0 (84 atoms): 376 s on 8 vCPUs (AMD EPYC).", "search for a cluster's structures on the learned potential PET-OMat-S v1.0.0 (84 atoms): 262 s on 8 vCPUs (Intel Xeon).", "r²SCAN+rVV10 points of a first look at a cluster (first steps chosen on PET-MAD-S v1.6.0, corrected to them), in the DFT code, 4 runs (84 atoms): 169 to 311 s each on 8 vCPUs (AMD EPYC 9755, Intel Xeon).", "r²SCAN+rVV10 points of a first look at a cluster (first steps chosen on PET-OMat-S v1.0.0, corrected to them), in the DFT code, 8 runs (84 atoms): 104 to 293 s each on 8 vCPUs (AMD EPYC, AMD EPYC 9755, Intel Xeon).", "r²SCAN+rVV10 points that relax a cluster, with the search for lower states (first steps chosen on PET-MAD-S v1.6.0, corrected to them), in the DFT code (84 atoms): 532 s on 16 vCPUs (AMD EPYC).", "r²SCAN+rVV10 points that relax a cluster, with the search for lower states (first steps chosen on PET-OMat-S v1.0.0, corrected to them), in the DFT code (84 atoms): 880 s on 16 vCPUs (Intel Xeon 6975P-C).", "RPBE points that relax a cluster, with the search for lower states (first steps chosen on PET-MAD-S v1.6.0, corrected to them), in the DFT code (84 atoms): 563 s on 16 vCPUs (Intel Xeon).", "PBEsol points that relax a cluster, with the search for lower states (first steps chosen on PET-MAD-S v1.6.0, corrected to them), in the DFT code (84 atoms): 274 s on 16 vCPUs (Intel Xeon).", "r²SCAN+rVV10 single points of a cluster lifted off its slab, with the search for lower states, in the DFT code, 2 runs (4 atoms): 105 to 131 s each on 8 vCPUs (AMD EPYC 9755).", "RPBE points that relax a cluster, with the search for lower states (first steps chosen on PET-OMat-S v1.0.0, corrected to them), in the DFT code (84 atoms): 272 s on 16 vCPUs (AMD EPYC).", "PBEsol points that relax a cluster, with the search for lower states (first steps chosen on PET-OMat-S v1.0.0, corrected to them), in the DFT code (84 atoms): 251 s on 16 vCPUs (AMD EPYC)."]}